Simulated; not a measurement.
{"series": "Adsorption of light diatomic gases on Si(100)-(2×1), with one NH₂ and one H on each dimer, and every NH₂ on the same side of the row", "what_changes": "the molecule", "about": "These values are gathered from the members' own records, and the series may have further members that aren't given here. A pair of members is compared in the methods that have both. The methods disagree on it if two put it in opposite orders, each by more than any stated margin, and it's otherwise too close to tell if one is within that margin. Signs are counted likewise. A percentage is null where the mean size is within the margin. Agreement between methods doesn't show that they're right.", "quantities": [{"quantity": "adsorption energy, in eV", "methods_and_checks": ["Plane-wave PAW DFT, with one adsorbate in a periodic slab's cell. A learned potential proposed the poses, r²SCAN+rVV10 relaxed the best, and the other functionals took its lowest structure, which they relaxed again on metals and left as it was elsewhere, so another form may be lower in them. Each value is for the lowest structure found in which the adsorbate stays whole, counted from the clean slab and the free adsorbate, and is negative for binding. A member that reacted in every start, or in effect in its lowest structure, is missing. Reactions weren't searched for and no barrier was calculated, so a member with no remark on a lower product may be only metastable too. Members can also differ in their cell, as each one's coverage shows, and unlike surfaces in their slab's thickness and in how fully they're ended."], "members": [{"member": "H2", "note": "0.8 per nm²; no bond to the surface; its class is unchecked against measurements", "r²SCAN+rVV10": -0.06, "rev-vdW-DF2": -0.06, "RPBE-D3": -0.08, "HSE06-D3": -0.09, "ωB97M-V": -0.07}, {"member": "N2", "note": "0.8 per nm²; no bond to the surface; its class is unchecked against measurements", "r²SCAN+rVV10": -0.1, "rev-vdW-DF2": -0.1, "RPBE-D3": -0.11, "HSE06-D3": -0.13, "ωB97M-V": -0.11}, {"member": "CO", "note": "0.8 per nm²; no bond to the surface; the search also met a lower product of a reaction, at -0.85 eV in r²SCAN+rVV10; its class is unchecked against measurements", "r²SCAN+rVV10": -0.15, "rev-vdW-DF2": -0.15, "RPBE-D3": -0.15, "HSE06-D3": -0.18, "ωB97M-V": -0.15}, {"member": "NO", "note": "0.8 per nm²; hydrogen-bonded; the search also met a lower product of a reaction, at -1.85 eV in r²SCAN+rVV10; its class is unchecked against measurements", "r²SCAN+rVV10": -0.22, "rev-vdW-DF2": -0.24, "RPBE-D3": -0.21, "HSE06-D3": -0.15, "ωB97M-V": -0.11}], "agreement": {"margin": 0.05, "all methods": {"on_each_member's_sign": {"agree": 4, "disagree": 0}, "on_each_pair's_order": {"agree": 1, "disagree": 0, "too_close_to_tell": 5}}, "rev-vdW-DF2 against r²SCAN+rVV10": {"on_each_member's_sign": {"agree": 4, "disagree": 0}, "on_each_pair's_order": {"agree": 4, "disagree": 0, "too_close_to_tell": 2}, "mean_difference": -0.005, "mean_absolute_difference_as_percent_of_the_mean_size": 3.8, "mean_absolute_difference_in_changes_between_members_as_percent_of_their_mean_size": 11.3}, "RPBE-D3 against r²SCAN+rVV10": {"on_each_member's_sign": {"agree": 4, "disagree": 0}, "on_each_pair's_order": {"agree": 4, "disagree": 0, "too_close_to_tell": 2}, "mean_difference": -0.005, "mean_absolute_difference_as_percent_of_the_mean_size": 7.5, "mean_absolute_difference_in_changes_between_members_as_percent_of_their_mean_size": 18.9}, "HSE06-D3 against r²SCAN+rVV10": {"on_each_member's_sign": {"agree": 4, "disagree": 0}, "on_each_pair's_order": {"agree": 2, "disagree": 0, "too_close_to_tell": 4}, "mean_difference": -0.005, "mean_absolute_difference_as_percent_of_the_mean_size": 30.2, "mean_absolute_difference_in_changes_between_members_as_percent_of_their_mean_size": 56.6}, "ωB97M-V against r²SCAN+rVV10": {"on_each_member's_sign": {"agree": 4, "disagree": 0}, "on_each_pair's_order": {"agree": 1, "disagree": 0, "too_close_to_tell": 5}, "mean_difference": 0.0225, "mean_absolute_difference_as_percent_of_the_mean_size": 24.5, "mean_absolute_difference_in_changes_between_members_as_percent_of_their_mean_size": 69.8}}}]}